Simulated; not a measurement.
{"formula": "YRhP", "space_group": "I4_1md", "property": "electric field gradients and quadrupole couplings", "method": {"name": "r²SCAN", "program": "dft", "known_error": "In our tests on 74 crystals, 83 quadrupole couplings of various elements lay typically 10% from the measured ones, and within 25% four times in five, though small ones can be far off."}, "notes": ["The gradients are for atoms at rest. Vzz is the tensor's principal value of largest size."], "caution": "Some of these results are doubtful; see the notes after them.", "values": {"sites": {"Y": {"Vzz_1e21_V_per_m2": -1.42, "asymmetry": 0.81}, "Rh": {"Vzz_1e21_V_per_m2": 11.7, "asymmetry": 0.33}, "P": {"Vzz_1e21_V_per_m2": 0.25, "asymmetry": 0.7, "Vzz_axis": "at right angles to c"}}}, "structure": {"cell": {"a": 3.947, "c": 14.224}, "sites": [["Y", "4a", 0, 0, 0], ["Rh", "4a", 0, 0, 0.4137], ["P", "4a", 0, 0, 0.578]], "relaxed_in": "r²SCAN", "starting_structure": "a guess, made by putting other elements into another crystal's structure, and relaxing or resizing it with learned potentials"}, "ground_state": {"method": "r²SCAN", "program": "dft", "energy_above_hull_meV_per_atom": 9, "magnetic_order": "none"}, "notes_on_the_results": {"notes": ["At P, a coarser mesh of k-points changes the gradient by 5%.", "By Löwdin's projections, P's p orbital along the axis of Vzz holds 1.33 electrons, and the two across it 1.25 each on average. These counts move charge from anions to cations, so they compare only between sites with like neighbours, and to about 0.03 electron. In our tests an imbalance of under 0.2 electron followed the gradient poorly.", "At Y and Rh, a coarser mesh of k-points may change the gradient by up to a quarter, or by 0.04 × 10²¹ V/m² where it is small.", "Where the asymmetry is near 1, Vzz's sign and axis say little."]}, "run_times": {"this_property": ["r²SCAN single point with electric field gradients (6 atoms, 3,888 k-points): 13 s on 16 vCPUs (AMD EPYC).", "r²SCAN single point with electric field gradients (6 atoms, 1,728 k-points): 25 s on 4 vCPUs (AMD EPYC).", "r²SCAN single point (6 atoms, 800 k-points): 17 s on 4 vCPUs (AMD EPYC).", "Together these used 6.3 vCPU-minutes."]}}